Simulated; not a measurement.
{"formula": "MnSbTe3", "space_group": "Pnma", "property": "orbital make-up of the electronic states", "method": {"name": "r²SCAN+rVV10, with Löwdin's projections of the states", "program": "our DFT code", "known_error": "In our tests on 61 crystals, our DFT code and VASP agreed within 0.05 eV on a centre and 1 point on a share nine times in ten, but another choice of orbitals often changes a share by 10 to 60% of itself, and typically moves a centre by 0.1 eV, or by 0.3 for an early metal's d and 0.7 for a metal's p."}, "notes": ["Our DFT code projects the states on free atoms' orbitals, made orthogonal by Löwdin's method, and our own script averages over energy, so counts and shares are approximate.", "A shell's centre is the mean energy of the middle 80% of its filled states, over all its element's atoms, and its marks are the means around their 10% and 90% points. Its count includes its share of the bonds, so a formally empty shell has one too.", "Energies are from the Fermi level, and states are counted down to −12 eV, or −17 for Sb 5s, Sb 5p, Te 5s and Te 5p. A shell may have gaps between its marks, so its centre is a mean and needn't be a level. Weight in a distant band can pull a mark far out, and the centre too.", "Densities of states are of both spins, and are converged to about 5%, except beside narrow peaks and in dips. Those at the Fermi level are averaged over about 0.1 eV, so beside a steep edge they take in its tail.", "The rest of the states lies in shells that aren't named, such as most elements' outer s, or in no orbital, as between the atoms. Most metals' empty p shells aren't projected on, so their neighbours' counts and shares take in part of that weight.", "These states are calculated without spin–orbit coupling, which would split Sb 5p and Te 5p.", "The remaining notes are on the crystal's structure and ground state.", "r²SCAN+rVV10 can give a metal moments that are too large, or that the real one lacks, and can choose the wrong order."], "values": {"filled_shells": {"Mn 3d": {"electrons_per_atom": 5.4, "centre_eV": -3.58, "lower_mark_eV": -4.6, "upper_mark_eV": -1.8}, "Sb 5s": {"electrons_per_atom": 1.9, "centre_eV": -9.24, "lower_mark_eV": -12.8, "upper_mark_eV": -3.1}, "Sb 5p": {"electrons_per_atom": 2.8, "centre_eV": null, "lower_mark_eV": null, "upper_mark_eV": -1.7}, "Te 5s": {"electrons_per_atom": 1.9, "centre_eV": -11.36, "lower_mark_eV": -12.7, "upper_mark_eV": -7.4}, "Te 5p": {"electrons_per_atom": 4.4, "centre_eV": -2.93, "lower_mark_eV": -5.4, "upper_mark_eV": -0.9}}, "states_at_the_fermi_level_per_eV_per_atom": 0.26, "mean_states_per_eV_per_atom_in_ranges_from_the_fermi_level": {"−1.5 to 0 eV": 0.46, "−0.3 to 0 eV": 0.23, "0 to 0.3 eV": 0.3, "0 to 1.5 eV": 0.48}, "shares_at_the_fermi_level_percent": {"Te 5p": 72, "Mn 3d": 14, "Sb 5p": 6, "Sb 5s": 2, "Te 5s": 2, "the rest": 3}, "states_at_the_fermi_level_per_eV_per_atom_of_its_element": {"Mn 3d": 0.19, "Sb 5s": 0.031, "Sb 5p": 0.084, "Te 5s": 0.008, "Te 5p": 0.31}}, "structure": {"cell": {"a": 10.054, "b": 4.141, "c": 14.185}, "sites": [["Mn", "4c", 0.1572, 0.25, 0.0411], ["Sb", "4c", 0.0273, 0.25, 0.6478], ["Te", "4c", 0.1679, 0.25, 0.4706], ["Te", "4c", 0.2889, 0.25, 0.2115], ["Te", "4c", 0.4967, 0.25, 0.6126]], "relaxed_in": "r²SCAN+rVV10", "starting_structure": "a guess, made by putting other elements into a known structure and scaling its cell"}, "ground_state": {"method": "r²SCAN+rVV10", "program": "our DFT code", "energy_above_hull_meV_per_atom": 25, "magnetic_order": "ferromagnetic"}, "notes_on_the_results": {"notes": ["Part of Sb 5p lies far down, among the s bands, which pull its lower mark down to −9.4 eV, and can pull its centre too, which comes out at −3.99 eV, so neither is given as a value.", "Within 1.5 eV of the Fermi level the density of states, per eV and atom and averaged over about 0.1 eV, is highest (1.17) at +1.35 eV. Within 1.5 eV of the Fermi level it is lowest (0.13) at +0.70 eV."]}, "run_times": {"this_property": ["Our DFT code, r²SCAN+rVV10 single point with density of states (20 atoms, 108 k-points, 560-point k-mesh for the density of states, spin-polarised): 3.4 min on 16 vCPUs (AMD EPYC)."]}}